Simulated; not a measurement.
{"reaction": "MoBr4 + CH3CH2I → Mo(C2H5)Br4I", "what": "Oxidative addition in the gas: the metal inserts into the C–I bond of CH3CH2I.", "about": "One reaction of two uncharged molecules in the gas. The first is a precursor for atomic layer or chemical vapour deposition, a fragment of one or the product of its earlier exchanges, and the other a co-reactant, etchant, by-product or radical that it may meet. Such reactions run where doses overlap, and are only analogues of those on a surface. The reaction was listed by rule, so the same pair may react faster in another way, and its molecules may never have been made. Each is taken as a monomer, though some, such as BH3 and many of Al's, dimerise. Formulas show which atoms are joined, and no multiple bonds.", "method": {"program": "PySCF 2.15.1, in Gaussian basis sets with density fitting. Elements beyond Kr have scalar-relativistic core potentials, and lighter ones no relativity.", "search": "The learned potential OrbMol-v2 searched each molecule's shapes, conformers and spins. It sought the path from random guesses with the bonds half made, and by drawing the free molecules together, and followed each saddle down on both sides. Isomers of one complex are taken to interconvert freely.", "structures": "The lowest few forms of each molecule and the lowest path's saddles were relaxed in ωB97X-D3(BJ), in def2-TZVP with def2-SVP on C and H. So were that path's intermediates, and the reactants' complex and the deepest one where the potential binds them by over 34 kJ/mol, in one whole spin. That functional also gave the harmonic vibrations (by finite differences), the dipoles, the Mayer bond orders and the Hirshfeld charges, whose free atoms are spherical, spin-restricted Hartree–Fock ones. A structure that is marked as repeated is ωB97X-V's instead, as are its vibrations.", "energies": "Single points on those structures in def2-TZVPD, with no counterpoise correction. ωB97M-V is the main method, and each molecule has the spin that is lowest in it. Open shells are unrestricted, and so is a singlet saddle, pair's complex or molecule with a partly filled d shell, where ωB97X-D3(BJ) finds that lower. Those states were tested for stability only in that functional, from which the others start. The d⁰ molecules of Cr, Ru and Os were tested too, unless a doubt says otherwise, but are taken as open shells only where all four functionals prefer that by 8 kJ/mol or more, since exact exchange favours it. Other singlet molecules are restricted and untested. r²SCAN has no exact exchange, and usually puts barriers too low. Spin–orbit coupling is left out, but for the levels of free O, OH and halogen atoms, which are from separate first-order PBE0 runs in our DFT code.", "thermal_terms": "Ideal gases at 1 bar, of rigid rotors with unscaled harmonic vibrations, each in one conformer. The entropy of modes under about 100 cm⁻¹ is damped by Grimme's formula. All the methods share these terms.", "rates": "Transition-state theory from the free reactants over each saddle, with Eckart's tunnelling. That is in series with their meeting, as hard spheres 5 Å across, and with the products' parting, by detailed balance with such a meeting (or for a single product, with its falling apart at kT/h). They're forward rates, in the limit of high pressure, with any complex in a steady state. An error of 10 kJ/mol changes one eightfold at 300 °C. The shared entropies' error can be tenfold too, and isn't in the spread."}, "known_errors": ["Against measurements on small molecules, ωB97M-V missed three of our five marks. Its reaction enthalpies are off by 7 kJ/mol on average (8%) in 27 cases with no transition metal, which passed, and by 20 (24%) in 14 with one, which missed. Its 16 rates of abstraction are off threefold on average, which passed. Its 12 other rates are off twentyfold, and their changes between like cases by 106%, which missed. The worst are its only two of transition metals: Ti(NMe2)4 with NH3 is ten million times too slow, for no known reason, and Fe(CO)4 with H2, which changes spin, 20,000 times too fast. Its 20 activation energies are off by 7 kJ/mol (42%), which missed. In that order CCSD(T), which lacks that Ti case, is off by 6%, 16%, elevenfold, eightfold and 21%. Four more cases have no calculated rate. Nearly all the rates are of silanes and germanes, and none is of Mo, W, Ru, Rh or Ir, nor of an exchange between centres, a silylation, an addition to an oxo or a transfer of O.", "In 47 random cases with a rate, most of them small, a separate search from other random starts gave one over ten times higher in 1 (2%), by 300,000 times, and over ten times lower in 2.", "DFT refines only the potential's lowest saddle for a stage, unless that fails. "], "molecules": {"MoBr4": {"spin": "triplet", "other_spins_over_it_kJ_mol": {"singlet, as one determinant that mixes spins (⟨S²⟩ is 1.00 in ωB97M-V), so the pure spin's gap can be twice this": {"ωB97M-V": 33.7, "PW6B95-D3(BJ)": 31.6, "PBE0-D3(BJ)": 34.6, "r²SCAN-D4": 41.5}}, "charges_e": ["Mo +0.49"], "dipole_D": 0.0, "symmetry_number": 12}, "CH3CH2I": {"spin": "singlet", "reacting_bonds": ["C–I 2.13 Å, order 1.03"], "charges_e": ["C -0.08"], "dipole_D": 1.91, "symmetry_number": 1}, "Mo(C2H5)Br4I": {"spin": "singlet", "reacting_bonds": ["Mo–C 2.21 Å, order 0.90", "Mo–I 2.70 Å, order 1.19"], "charges_e": ["Mo +0.53"], "dipole_D": 4.03, "symmetry_number": 1}}, "the_parted_bond_in_the_product": "C–I 2.90 Å, order 0.06", "reaction_enthalpy_at_298_K_kJ_mol": {"ωB97M-V": 148.8, "PW6B95-D3(BJ)": 102.8, "PBE0-D3(BJ)": 114.3, "r²SCAN-D4": 92.4, "range": "56.4 kJ/mol, 49% of their mean size", "signs": "agree"}, "of_which_zero_point_kJ_mol": 3.5, "reaction_entropy_at_298_K_J_mol_K": -194.1, "ωB97M-V_reaction_free_energy_at_1_bar_kJ_mol": {"100 °C": 221.0, "200 °C": 239.6, "300 °C": 257.9, "400 °C": 275.8}, "paths": [{"whole_spin": "singlet", "tries": 240, "path": "The lowest found. A lower one may exist.", "stages": [{"repeated": "So it was repeated in ωB97X-V, which gave any structure and vibrations here. ", "saddle_between": "the reactants' complex and the product, by descents in DFT", "imaginary_mode_cm-1": "300i", "enthalpy_over_the_free_reactants_at_298_K_kJ_mol": {"ωB97M-V": 180.1, "PW6B95-D3(BJ)": 134.5, "PBE0-D3(BJ)": 143.0, "r²SCAN-D4": 116.5, "range": "63.6 kJ/mol, 44% of their mean size", "signs": "agree"}, "of_which_zero_point_kJ_mol": -2.4, "entropy_at_298_K_J_mol_K": -184.3, "parting": ["C–I 2.63 Å, order 0.36"], "forming": ["Mo–C 2.25 Å, order 0.70", "Mo–I 2.79 Å, order 0.94"], "other_bonds_between_the_two": ["Mo–H 2.04 Å, order 0.21"], "charge_on_the_first_reactants_atoms_e": -0.07, "structure_Å": "Mo 0.00 0.00 0.00; Br 0.92 -1.54 1.63; Br -0.47 2.10 -1.14; Br 2.02 -0.24 -1.37; Br -1.15 -1.54 -1.42; C 0.00 1.16 3.28; H 0.15 0.11 3.58; H -0.89 1.55 3.80; H 0.88 1.73 3.62; C -0.13 1.36 1.79; H 0.91 1.29 1.29; H -0.55 2.33 1.53; I -2.43 0.18 1.34"}]}, {"whole_spin": "triplet", "tries": 192, "path": "The lowest found, which DFT didn't confirm whole, so it has no rate. A lower one may exist.", "stages": [{"no_saddle_in_DFT": "The potential has one between the reactants' complex and the product. DFT converged one from it, but its descents didn't reach those minima.", "electronic_energy_of_the_potentials_saddle_over_the_free_reactants_kJ_mol": {"ωB97M-V": 181.5, "PW6B95-D3(BJ)": 150.4, "PBE0-D3(BJ)": 158.5, "r²SCAN-D4": 144.9, "range": "36.6 kJ/mol, 23% of their mean size", "signs": "agree"}}], "lowest_complexes_found": [{"what": "the reactants' complex", "enthalpy_over_the_free_reactants_at_298_K_kJ_mol": {"ωB97M-V": -32.5, "PW6B95-D3(BJ)": -36.1, "PBE0-D3(BJ)": -36.0, "r²SCAN-D4": -23.7, "range": "12.4 kJ/mol, 39% of their mean size", "signs": "agree"}, "entropy_at_298_K_J_mol_K": -154.8, "parting": ["C–I 2.13 Å, order 0.99"], "forming": ["Mo–C 3.86 Å, order 0.00", "Mo–I 2.84 Å, order 0.54"], "charge_on_the_first_reactants_atoms_e": -0.23, "spin_on_them": 1.97}]}], "rates": {"whole_spin": "singlet", "caution": "Some of these results are doubtful; see the notes after them.", "°C": [100, 200, 300, 400], "log10_rate_constant_cm3_per_molecule_and_s": {"ωB97M-V": [-41.2, -35.7, -32.0, -29.4], "PW6B95-D3(BJ)": [-34.8, -30.6, -27.8, -25.9], "PBE0-D3(BJ)": [-36.0, -31.6, -28.6, -26.5], "r²SCAN-D4": [-32.3, -28.6, -26.2, -24.5], "range": [8.9, 7.1, 5.8, 4.9]}, "ωB97M-V_log10_chance_per_collision": [-31.5, -26.0, -22.4, -19.8], "ωB97M-V_limited_at_300_°C_by": "a saddle", "ωB97M-V_tunnelling_factor_at_the_highest_saddle": [1.1, 1.0, 1.0, 1.0], "notes_on_the_results": {"caution": ["The triplet path has no rate, and may lie lower, so the real rate may be far higher than the one given."]}}, "doubts": ["A single product has to lose its energy in collisions, so at a reactor's low pressure the rate can be far lower, or the product may fall apart in another way.", "Only side-on paths were sought, and none by attack on the carbon's back or by radicals.", "Some of these results are doubtful; see the notes after them."], "notes_on_the_results": {"doubts": ["The singlet saddle mixes spins (⟨S²⟩ is 0.36 in ωB97M-V, for 0), so one determinant describes it poorly, and nothing was projected out.", "The rate is the singlet path's, which the reactants in their lowest spins can reach only by a change of spin. That crossing wasn't calculated, and can make it far slower.", "The triplet path has no rate, and may lie lower, so the real rate may be far higher than the one given."]}, "run_times": ["search over shapes, conformers and spins, with the learned potential OrbMol-v2, 3 runs (5 to 13 atoms): 17 to 46 s each on 4 vCPUs (AMD EPYC, Intel Xeon).", "ωB97X-D3(BJ) relaxations and vibrations, and single points in four functionals, in PySCF, 3 runs (5 to 13 atoms): 2,095 to 6,673 s each on 16 vCPUs (AMD EPYC, Intel Xeon).", "ωB97X-D3(BJ) relaxations and vibrations, and single points in four functionals, in PySCF (8 atoms): 100 s on 4 vCPUs (AMD EPYC).", "search for a reaction's path, with the learned potential OrbMol-v2, 4 runs (13 atoms): 259 to 573 s each on 16 vCPUs (AMD EPYC).", "ωB97X-D3(BJ) saddle search and vibrations, and single points in four functionals, in PySCF, 2 runs (13 atoms): 12,968 to 23,432 s each on 16 vCPUs (AMD EPYC, Intel Xeon).", "ωB97X-V saddle search and vibrations, and single points in four functionals, in PySCF (13 atoms): 14,895 s on 32 vCPUs (AMD EPYC).", "ωB97X-D3(BJ) relaxation of a complex, its vibrations, and single points in four functionals, in PySCF (13 atoms): 3,886 s on 16 vCPUs (AMD EPYC)."]}